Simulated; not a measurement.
{"series": "Local modes of C_O–W_Hf(-1) across hosts", "what_changes": "the host", "about": "These values are gathered from the members' own records, and the series may have further members that aren't given here. A pair of members is compared in the methods that have both. The methods disagree on it if two put it in opposite orders, each by more than any stated margin, and it's otherwise too close to tell if one is within that margin. Signs are counted likewise. A percentage is null where the mean size is within the margin. Agreement between methods doesn't show that they're right.", "quantities": [{"quantity": "the harmonic wavenumber of the highest local vibrational mode of the defect's light atoms and their neighbours, in cm⁻¹", "methods_and_checks": ["Plane-wave PAW DFT in VASP, by finite displacements, in cells of 64 to 224 sites. Each method relaxes the defect itself, on one fixed lattice. A mode counts as local only outside the host's phonon bands, so a defect with none may still vibrate faster than one whose mode lies in a gap between them. Another method's value is for the mode that is highest in r²SCAN, though it may not be that method's own highest. It's r²SCAN's value times their ratio, which may be from a smaller cell or fewer k-points. A small v is a vacancy. For modes of heavier atoms, r²SCAN passed a check against 45 measured lines in semiconductors, with none in an oxide. It found no mode for one. Its harmonic values of the rest were 2.0% off on average and 9% at worst, and its changes between defects in one host were 8% off, with the right sign in 269 of the 270 that were over 3%. HSE06 was about 2% off, and PBEsol and RPBE 3 to 4% too low."], "members": [{"member": "Hf₀.₅Zr₀.₅O₂ in hafnia's polar orthorhombic form, with Hf and Zr in alternate (001) planes", "note": "In r²SCAN it lies 31% above the host's phonon bands. The light atom with the largest share is C (93%), which is nearest to W at 1.80 Å and Zr at 2.14 Å.", "r²SCAN": 1031.0, "HSE06": 1062.0, "PBEsol": 1000.0, "RPBE": 1002.0}, {"member": "monoclinic HfO₂", "note": "In r²SCAN it lies 20% above the host's phonon bands. The light atom with the largest share is C (89%), which is nearest to W at 1.86 Å and Hf at 2.25 Å.", "r²SCAN": 981.0, "HSE06": 1000.0, "PBEsol": 944.0, "RPBE": 959.0}], "agreement": {"margin": 10.0, "all methods": {"on_each_member's_sign": {"agree": 2, "disagree": 0}, "on_each_pair's_order": {"agree": 1, "disagree": 0}}, "HSE06 against r²SCAN": {"on_each_member's_sign": {"agree": 2, "disagree": 0}, "on_each_pair's_order": {"agree": 1, "disagree": 0}, "mean_difference": 25.0, "mean_absolute_difference_as_percent_of_the_mean_size": 2.5, "mean_absolute_difference_in_changes_between_members_as_percent_of_their_mean_size": 24.0}, "PBEsol against r²SCAN": {"on_each_member's_sign": {"agree": 2, "disagree": 0}, "on_each_pair's_order": {"agree": 1, "disagree": 0}, "mean_difference": -34.0, "mean_absolute_difference_as_percent_of_the_mean_size": 3.4, "mean_absolute_difference_in_changes_between_members_as_percent_of_their_mean_size": 12.0}, "RPBE against r²SCAN": {"on_each_member's_sign": {"agree": 2, "disagree": 0}, "on_each_pair's_order": {"agree": 1, "disagree": 0}, "mean_difference": -25.5, "mean_absolute_difference_as_percent_of_the_mean_size": 2.5, "mean_absolute_difference_in_changes_between_members_as_percent_of_their_mean_size": 14.0}}}]}